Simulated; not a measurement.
{"formula": "La3AgO", "space_group": "Pnma", "property": "Bader charges", "method": {"name": "r²SCAN+rVV10, with Bader's analysis of the density", "program": "our DFT code", "known_error": "In our tests on over 100 crystals, our DFT code's and VASP's mean charges of an element differed by 0.01 e in the median, and by about 0.3 e at most, in perchlorates, where our DFT code's match a calculation with all the electrons."}, "notes": ["A Bader charge is not an oxidation state: in a salt it's usually smaller, and in an alloy it also counts how the atoms share the space.", "Our own script averages the atoms' charges, and gives any maximum of the density on a bond between two like atoms of a non-metal or metalloid to those atoms.", "Electrons between the atoms, as in an electride, count as an atom's unless the density has a maximum there."], "caution": "The crystal's structure or ground state is in some doubt; see the notes after the results.", "values": {"mean_charges_e": {"La": 1.09, "Ag": -1.8, "O": -1.46}, "mean_basin_volumes_Å3": {"La": 26.6, "Ag": 33.8, "O": 13.4}}, "structure": {"cell": {"a": 7.306, "b": 10.206, "c": 6.81}, "sites": [["La", "4c", 0.0156, 0.25, 0.1026], ["La", "8d", 0.2088, 0.0445, 0.7007], ["Ag", "4c", 0.4344, 0.25, 0.9543], ["O", "4a", 0, 0, 0]], "relaxed_in": "r²SCAN+rVV10", "starting_structure": "a guess, made by putting other elements into another crystal's structure, and relaxing or resizing it with learned potentials"}, "ground_state": {"method": "r²SCAN+rVV10", "program": "our DFT code", "energy_above_hull_meV_per_atom": 20, "magnetic_order": "none"}, "notes_on_the_results": {"notes": ["The remaining notes are on the crystal's structure and ground state.", "Learned potentials relaxed some other structures of this formula and put them higher, and DFT didn't calculate them, so one may still be lower."]}, "run_times": {"this_property": ["Our DFT code, r²SCAN+rVV10 single point with Bader charges (20 atoms, 200 k-points): 21 s on 16 vCPUs (AMD EPYC)."]}}